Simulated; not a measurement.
{"series": "Reactions with HCOOH in the gas: protolysis, by its H–HCOO, at a precursor's Cl", "what_changes": "the precursor, which may be a fragment of one or the product of its earlier exchanges, and may never have been made", "about": "These values are gathered from the members' own records, and the series may have further members that aren't given here. A pair of members is compared in the methods that have both. The methods disagree on it if two put it in opposite orders, each by more than any stated margin, and it's otherwise too close to tell if one is within that margin. Signs are counted likewise. A percentage is null where the mean size is within the margin. Agreement between methods doesn't show that they're right.", "quantities": [{"quantity": "the reaction's enthalpy at 298 K, in kJ/mol", "methods_and_checks": ["Single points in def2-TZVPD in PySCF, on ωB97X-D3(BJ) structures (or in a few cases ωB97X-V's) that the learned potential OrbMol-v2 proposed, with harmonic thermal terms. Each is one reaction of free molecules in the gas, which was listed by rule, and the pair may react faster in another way. Against measurements on small molecules, ωB97M-V missed three of our five marks. Its reaction enthalpies are off by 7 kJ/mol on average (8%) in 27 cases with no transition metal, which passed, and by 20 (24%) in 14 with one, which missed. Its 16 rates of abstraction are off threefold on average, which passed. Its 12 other rates are off twentyfold, and their changes between like cases by 106%, which missed. The worst are its only two of transition metals: Ti(NMe2)4 with NH3 is ten million times too slow, for no known reason, and Fe(CO)4 with H2, which changes spin, 20,000 times too fast. Its 20 activation energies are off by 7 kJ/mol (42%), which missed. In that order CCSD(T), which lacks that Ti case, is off by 6%, 16%, elevenfold, eightfold and 21%. Four more cases have no calculated rate. Nearly all the rates are of silanes and germanes, and none is of Mo, W, Ru, Rh or Ir, nor of an exchange between centres, a silylation, an addition to an oxo or a transfer of O."], "members": [{"member": "Al(CH3)2Cl + HCOOH → Al(HCOO)(CH3)2 + HCl", "note": "Its own record has doubts.", "ωB97M-V": -39.9, "PW6B95-D3(BJ)": -39.5, "PBE0-D3(BJ)": -34.3, "r²SCAN-D4": -40.6}, {"member": "AlCl3 + HCOOH → Al(HCOO)Cl2 + HCl", "note": "Its own record has doubts.", "ωB97M-V": -55.5, "PW6B95-D3(BJ)": -54.2, "PBE0-D3(BJ)": -49.8, "r²SCAN-D4": -55.6}, {"member": "BCl3 + HCOOH → BCl2OCHO + HCl", "note": "Its own record has doubts.", "ωB97M-V": -15.5, "PW6B95-D3(BJ)": -13.8, "PBE0-D3(BJ)": -9.4, "r²SCAN-D4": -11.4}, {"member": "Co(tmeda)Cl2 + HCOOH → Co(tmeda)(HCOO)Cl + HCl (tmeda is tetramethylethylenediamine, C6H16N2) (Co(tmeda)Cl2 as a quartet) (Co(tmeda)(HCOO)Cl as a quartet)", "note": "Its own record has doubts.", "ωB97M-V": 28.3, "PW6B95-D3(BJ)": 29.5, "PBE0-D3(BJ)": 33.3, "r²SCAN-D4": 29.1}, {"member": "CoCl2 + HCOOH → Co(HCOO)Cl + HCl (CoCl2 as a quartet) (Co(HCOO)Cl as a quartet)", "note": "Its own record has doubts.", "ωB97M-V": 3.1, "PW6B95-D3(BJ)": 0.1, "PBE0-D3(BJ)": 4.3, "r²SCAN-D4": 8.8}, {"member": "CrO2Cl2 + HCOOH → CrO2(HCOO)Cl + HCl", "ωB97M-V": 34.3, "PW6B95-D3(BJ)": 39.7, "PBE0-D3(BJ)": 40.6, "r²SCAN-D4": 34.2}, {"member": "CuCl + HCOOH → Cu(HCOO) + HCl", "note": "Its own record has doubts.", "ωB97M-V": 41.7, "PW6B95-D3(BJ)": 42.0, "PBE0-D3(BJ)": 47.7, "r²SCAN-D4": 42.1}, {"member": "GeCl4 + HCOOH → GeCl3OCHO + HCl", "ωB97M-V": 31.1, "PW6B95-D3(BJ)": 35.3, "PBE0-D3(BJ)": 38.6, "r²SCAN-D4": 32.1}, {"member": "HfCl4 + HCOOH → Hf(HCOO)Cl3 + HCl", "ωB97M-V": -6.9, "PW6B95-D3(BJ)": -1.0, "PBE0-D3(BJ)": 2.8, "r²SCAN-D4": -2.6}, {"member": "InCl3 + HCOOH → In(HCOO)Cl2 + HCl", "note": "Its own record has doubts.", "ωB97M-V": -3.8, "PW6B95-D3(BJ)": 0.5, "PBE0-D3(BJ)": 3.5, "r²SCAN-D4": -6.3}, {"member": "IrCl(CO)3 + HCOOH → Ir(HCOO)(CO)3 + HCl", "note": "Its own record has doubts.", "ωB97M-V": 42.6, "PW6B95-D3(BJ)": 43.5, "PBE0-D3(BJ)": 45.0, "r²SCAN-D4": 35.4}, {"member": "IrCl3 + HCOOH → Ir(HCOO)Cl2 + HCl (IrCl3 as a triplet) (Ir(HCOO)Cl2 as a triplet)", "note": "Its own record has doubts.", "ωB97M-V": -28.9, "PW6B95-D3(BJ)": -20.9, "PBE0-D3(BJ)": -18.5, "r²SCAN-D4": -30.0}, {"member": "Mo((CH3)3CN)2Cl2 + HCOOH → Mo((CH3)3CN)2(HCOO)Cl + HCl", "note": "Its own record has doubts.", "ωB97M-V": 17.5, "PW6B95-D3(BJ)": 24.7, "PBE0-D3(BJ)": 29.1, "r²SCAN-D4": 21.9}, {"member": "MoCl4 + HCOOH → Mo(HCOO)Cl3 + HCl (MoCl4 as a triplet) (Mo(HCOO)Cl3 as a triplet)", "ωB97M-V": 7.7, "PW6B95-D3(BJ)": 15.9, "PBE0-D3(BJ)": 19.3, "r²SCAN-D4": 12.1}, {"member": "MoCl5 + HCOOH → Mo(HCOO)Cl4 + HCl", "ωB97M-V": -14.9, "PW6B95-D3(BJ)": -5.1, "PBE0-D3(BJ)": 0.2, "r²SCAN-D4": -16.3}, {"member": "MoCp2Cl2 + HCOOH → Mo(HCOO)Cp2Cl + HCl (Cp is cyclopentadienyl, C5H5)", "note": "Its own record has doubts.", "ωB97M-V": 21.7, "PW6B95-D3(BJ)": 24.9, "PBE0-D3(BJ)": 29.0, "r²SCAN-D4": 17.8}, {"member": "MoO2Cl2 + HCOOH → MoO2(HCOO)Cl + HCl", "ωB97M-V": 18.5, "PW6B95-D3(BJ)": 25.6, "PBE0-D3(BJ)": 29.0, "r²SCAN-D4": 22.1}, {"member": "MoOCl3 + HCOOH → MoO(HCOO)Cl2 + HCl", "note": "Its own record has doubts.", "ωB97M-V": -26.8, "PW6B95-D3(BJ)": -17.7, "PBE0-D3(BJ)": -15.2, "r²SCAN-D4": -20.4}, {"member": "MoOCl4 + HCOOH → MoO(HCOO)Cl3 + HCl", "note": "Its own record has doubts.", "ωB97M-V": -3.5, "PW6B95-D3(BJ)": 4.2, "PBE0-D3(BJ)": 10.1, "r²SCAN-D4": -0.3}, {"member": "Nb(CH3)3Cl2 + HCOOH → Nb(HCOO)(CH3)3Cl + HCl", "ωB97M-V": 10.9, "PW6B95-D3(BJ)": 16.0, "PBE0-D3(BJ)": 22.5, "r²SCAN-D4": 13.3}, {"member": "NbCl5 + HCOOH → Nb(HCOO)Cl4 + HCl", "note": "Its own record has doubts.", "ωB97M-V": -19.7, "PW6B95-D3(BJ)": -11.1, "PBE0-D3(BJ)": -5.3, "r²SCAN-D4": -15.6}, {"member": "Ni(tmeda)Cl2 + HCOOH → Ni(tmeda)(HCOO)Cl + HCl (tmeda is tetramethylethylenediamine, C6H16N2) (Ni(tmeda)Cl2 as a triplet) (Ni(tmeda)(HCOO)Cl as a triplet)", "ωB97M-V": 16.4, "PW6B95-D3(BJ)": 20.0, "PBE0-D3(BJ)": 27.7, "r²SCAN-D4": 16.1}, {"member": "NiCl2 + HCOOH → Ni(HCOO)Cl + HCl (NiCl2 as a triplet) (Ni(HCOO)Cl as a triplet)", "note": "Its own record has doubts.", "ωB97M-V": 0.9, "PW6B95-D3(BJ)": 4.7, "PBE0-D3(BJ)": 7.9, "r²SCAN-D4": 6.9}, {"member": "PtCl2(CO)2 + HCOOH → Pt(HCOO)Cl(CO)2 + HCl", "ωB97M-V": 31.7, "PW6B95-D3(BJ)": 32.8, "PBE0-D3(BJ)": 30.2, "r²SCAN-D4": 19.3}, {"member": "ReCl5 + HCOOH → Re(HCOO)Cl4 + HCl (ReCl5 as a triplet) (Re(HCOO)Cl4 as a triplet)", "note": "Its own record has doubts.", "ωB97M-V": -6.4, "PW6B95-D3(BJ)": 4.6, "PBE0-D3(BJ)": 9.1, "r²SCAN-D4": -6.3}, {"member": "RhCl(CO)2 + HCOOH → Rh(HCOO)(CO)2 + HCl", "note": "Its own record has doubts.", "ωB97M-V": -33.6, "PW6B95-D3(BJ)": -29.4, "PBE0-D3(BJ)": -24.3, "r²SCAN-D4": -35.7}, {"member": "RhCl(PF3)2 + HCOOH → Rh(HCOO)(PF3)2 + HCl", "note": "Its own record has doubts.", "ωB97M-V": -20.9, "PW6B95-D3(BJ)": -17.1, "PBE0-D3(BJ)": -13.1, "r²SCAN-D4": -26.0}, {"member": "RhCl3 + HCOOH → Rh(HCOO)Cl2 + HCl (Rh(HCOO)Cl2 as a triplet)", "note": "Its own record has doubts.", "ωB97M-V": -13.2, "PW6B95-D3(BJ)": -16.0, "PBE0-D3(BJ)": -20.8, "r²SCAN-D4": -45.9}, {"member": "RuCl2(CO)3 + HCOOH → Ru(HCOO)Cl(CO)3 + HCl", "note": "Its own record has doubts.", "ωB97M-V": -47.8, "PW6B95-D3(BJ)": -37.6, "PBE0-D3(BJ)": -30.6, "r²SCAN-D4": -43.9}, {"member": "RuCl4 + HCOOH → Ru(HCOO)Cl3 + HCl (Ru(HCOO)Cl3 as a triplet)", "note": "Its own record has doubts.", "ωB97M-V": 19.6, "PW6B95-D3(BJ)": 22.7, "PBE0-D3(BJ)": 20.1, "r²SCAN-D4": 3.5}, {"member": "ScCl3 + HCOOH → Sc(HCOO)Cl2 + HCl", "note": "Its own record has doubts.", "ωB97M-V": -58.8, "PW6B95-D3(BJ)": -54.8, "PBE0-D3(BJ)": -52.8, "r²SCAN-D4": -57.6}, {"member": "ScCp2Cl + HCOOH → Sc(HCOO)Cp2 + HCl (Cp is cyclopentadienyl, C5H5)", "note": "Its own record has doubts.", "ωB97M-V": -31.7, "PW6B95-D3(BJ)": -28.9, "PBE0-D3(BJ)": -22.6, "r²SCAN-D4": -33.0}, {"member": "SiCl(CH3)3 + HCOOH → Si(CH3)3(OCHO) + HCl", "ωB97M-V": 4.4, "PW6B95-D3(BJ)": 6.5, "PBE0-D3(BJ)": 11.6, "r²SCAN-D4": 6.6}, {"member": "SiCl4 + HCOOH → SiCl3OCHO + HCl", "ωB97M-V": 1.3, "PW6B95-D3(BJ)": 4.8, "PBE0-D3(BJ)": 9.5, "r²SCAN-D4": 3.7}, {"member": "SiH2Cl2 + HCOOH → SiH2ClOCHO + HCl", "ωB97M-V": 4.2, "PW6B95-D3(BJ)": 7.1, "PBE0-D3(BJ)": 11.6, "r²SCAN-D4": 6.9}, {"member": "SiHCl3 + HCOOH → SiHCl2OCHO + HCl", "ωB97M-V": 2.3, "PW6B95-D3(BJ)": 5.7, "PBE0-D3(BJ)": 10.2, "r²SCAN-D4": 5.0}, {"member": "SnCl2 + HCOOH → Sn(HCOO)Cl + HCl", "ωB97M-V": -2.4, "PW6B95-D3(BJ)": 2.8, "PBE0-D3(BJ)": 6.0, "r²SCAN-D4": -3.2}, {"member": "SnCl4 + HCOOH → Sn(HCOO)Cl3 + HCl", "ωB97M-V": 29.7, "PW6B95-D3(BJ)": 33.7, "PBE0-D3(BJ)": 36.8, "r²SCAN-D4": 25.6}, {"member": "Ta(CH3)3Cl2 + HCOOH → Ta(HCOO)(CH3)3Cl + HCl", "ωB97M-V": 12.9, "PW6B95-D3(BJ)": 18.1, "PBE0-D3(BJ)": 24.8, "r²SCAN-D4": 16.2}, {"member": "TaCl5 + HCOOH → Ta(HCOO)Cl4 + HCl", "ωB97M-V": -28.4, "PW6B95-D3(BJ)": -19.9, "PBE0-D3(BJ)": -14.0, "r²SCAN-D4": -23.3}, {"member": "Ti(CH3)Cl3 + HCOOH → Ti(HCOO)(CH3)Cl2 + HCl", "note": "Its own record has doubts.", "ωB97M-V": 13.9, "PW6B95-D3(BJ)": 18.3, "PBE0-D3(BJ)": 22.0, "r²SCAN-D4": 16.3}, {"member": "Ti(N(CH3)2)2Cl2 + HCOOH → Ti(N(CH3)2)2(HCOO)Cl + HCl", "note": "Its own record has doubts.", "ωB97M-V": 10.8, "PW6B95-D3(BJ)": 13.5, "PBE0-D3(BJ)": 20.3, "r²SCAN-D4": 12.3}, {"member": "TiCl4 + HCOOH → Ti(HCOO)Cl3 + HCl", "ωB97M-V": 17.6, "PW6B95-D3(BJ)": 22.2, "PBE0-D3(BJ)": 25.4, "r²SCAN-D4": 18.9}, {"member": "TiCpCl3 + HCOOH → Ti(HCOO)CpCl2 + HCl (Cp is cyclopentadienyl, C5H5)", "ωB97M-V": 16.5, "PW6B95-D3(BJ)": 20.1, "PBE0-D3(BJ)": 23.0, "r²SCAN-D4": 18.8}, {"member": "VCl4 + HCOOH → V(HCOO)Cl3 + HCl", "ωB97M-V": 17.4, "PW6B95-D3(BJ)": 21.6, "PBE0-D3(BJ)": 25.3, "r²SCAN-D4": 16.4}, {"member": "VOCl3 + HCOOH → VO(HCOO)Cl2 + HCl", "ωB97M-V": 19.9, "PW6B95-D3(BJ)": 24.3, "PBE0-D3(BJ)": 27.7, "r²SCAN-D4": 18.8}, {"member": "WCl5 + HCOOH → W(HCOO)Cl4 + HCl", "note": "Its own record has doubts.", "ωB97M-V": -27.4, "PW6B95-D3(BJ)": -17.8, "PBE0-D3(BJ)": -12.9, "r²SCAN-D4": -26.6}, {"member": "WCl6 + HCOOH → W(HCOO)Cl5 + HCl", "note": "Its own record has doubts.", "ωB97M-V": 5.8, "PW6B95-D3(BJ)": 13.7, "PBE0-D3(BJ)": 15.5, "r²SCAN-D4": 10.2}, {"member": "WO2Cl2 + HCOOH → WO2(HCOO)Cl + HCl", "note": "Its own record has doubts.", "ωB97M-V": 12.2, "PW6B95-D3(BJ)": 18.5, "PBE0-D3(BJ)": 22.4, "r²SCAN-D4": 16.4}, {"member": "WOCl4 + HCOOH → WO(HCOO)Cl3 + HCl", "note": "Its own record has doubts.", "ωB97M-V": -10.3, "PW6B95-D3(BJ)": -2.3, "PBE0-D3(BJ)": 4.1, "r²SCAN-D4": -5.0}, {"member": "YCl3 + HCOOH → Y(HCOO)Cl2 + HCl", "note": "Its own record has doubts.", "ωB97M-V": -51.8, "PW6B95-D3(BJ)": -49.0, "PBE0-D3(BJ)": -46.1, "r²SCAN-D4": -50.6}, {"member": "ZnCl2 + HCOOH → Zn(HCOO)Cl + HCl", "ωB97M-V": 26.8, "PW6B95-D3(BJ)": 27.0, "PBE0-D3(BJ)": 31.2, "r²SCAN-D4": 24.3}, {"member": "ZrCl4 + HCOOH → Zr(HCOO)Cl3 + HCl", "ωB97M-V": -2.8, "PW6B95-D3(BJ)": 3.9, "PBE0-D3(BJ)": 7.3, "r²SCAN-D4": 1.2}], "agreement": {"margin": 4.0, "all methods": {"on_each_member's_sign": {"agree": 40, "disagree": 2, "too_close_to_tell": 11}, "on_each_pair's_order": {"agree": 1136, "disagree": 25, "too_close_to_tell": 217}}, "PW6B95-D3(BJ) against ωB97M-V": {"on_each_member's_sign": {"agree": 42, "disagree": 1, "too_close_to_tell": 10}, "on_each_pair's_order": {"agree": 1199, "disagree": 3, "too_close_to_tell": 176}, "mean_difference": 4.56, "mean_absolute_difference_as_percent_of_the_mean_size": 23.6, "mean_absolute_difference_in_changes_between_members_as_percent_of_their_mean_size": 12.4}, "PBE0-D3(BJ) against ωB97M-V": {"on_each_member's_sign": {"agree": 41, "disagree": 2, "too_close_to_tell": 10}, "on_each_pair's_order": {"agree": 1183, "disagree": 9, "too_close_to_tell": 186}, "mean_difference": 8.38, "mean_absolute_difference_as_percent_of_the_mean_size": 43.1, "mean_absolute_difference_in_changes_between_members_as_percent_of_their_mean_size": 16.6}, "r²SCAN-D4 against ωB97M-V": {"on_each_member's_sign": {"agree": 43, "disagree": 0, "too_close_to_tell": 10}, "on_each_pair's_order": {"agree": 1178, "disagree": 20, "too_close_to_tell": 180}, "mean_difference": 0.1, "mean_absolute_difference_as_percent_of_the_mean_size": 18.5, "mean_absolute_difference_in_changes_between_members_as_percent_of_their_mean_size": 19.1}}}, {"quantity": "the enthalpy of the fastest path's highest saddle over the free reactants at 298 K, in kJ/mol", "methods_and_checks": ["Single points in def2-TZVPD in PySCF, on ωB97X-D3(BJ) structures (or in a few cases ωB97X-V's) that the learned potential OrbMol-v2 proposed, with harmonic thermal terms. Each is one reaction of free molecules in the gas, which was listed by rule, and the pair may react faster in another way. Against measurements on small molecules, ωB97M-V missed three of our five marks. Its reaction enthalpies are off by 7 kJ/mol on average (8%) in 27 cases with no transition metal, which passed, and by 20 (24%) in 14 with one, which missed. Its 16 rates of abstraction are off threefold on average, which passed. Its 12 other rates are off twentyfold, and their changes between like cases by 106%, which missed. The worst are its only two of transition metals: Ti(NMe2)4 with NH3 is ten million times too slow, for no known reason, and Fe(CO)4 with H2, which changes spin, 20,000 times too fast. Its 20 activation energies are off by 7 kJ/mol (42%), which missed. In that order CCSD(T), which lacks that Ti case, is off by 6%, 16%, elevenfold, eightfold and 21%. Four more cases have no calculated rate. Nearly all the rates are of silanes and germanes, and none is of Mo, W, Ru, Rh or Ir, nor of an exchange between centres, a silylation, an addition to an oxo or a transfer of O."], "members": [{"member": "Al(CH3)2Cl + HCOOH → Al(HCOO)(CH3)2 + HCl", "note": "Its own record has doubts.", "ωB97M-V": -21.8, "PW6B95-D3(BJ)": -19.1, "PBE0-D3(BJ)": -18.6, "r²SCAN-D4": -22.8}, {"member": "AlCl3 + HCOOH → Al(HCOO)Cl2 + HCl", "note": "Its own record has doubts.", "ωB97M-V": -32.0, "PW6B95-D3(BJ)": -29.9, "PBE0-D3(BJ)": -26.9, "r²SCAN-D4": -31.4}, {"member": "BCl3 + HCOOH → BCl2OCHO + HCl", "note": "Its own record has doubts.", "ωB97M-V": -9.2, "PW6B95-D3(BJ)": -4.7, "PBE0-D3(BJ)": -14.9, "r²SCAN-D4": -20.5}, {"member": "CoCl2 + HCOOH → Co(HCOO)Cl + HCl (CoCl2 as a quartet) (Co(HCOO)Cl as a quartet)", "note": "Its own record has doubts.", "ωB97M-V": -22.9, "PW6B95-D3(BJ)": -23.2, "PBE0-D3(BJ)": -26.0, "r²SCAN-D4": -31.4}, {"member": "CrO2Cl2 + HCOOH → CrO2(HCOO)Cl + HCl", "ωB97M-V": 58.3, "PW6B95-D3(BJ)": 61.6, "PBE0-D3(BJ)": 54.2, "r²SCAN-D4": 43.9}, {"member": "GeCl4 + HCOOH → GeCl3OCHO + HCl", "ωB97M-V": 71.6, "PW6B95-D3(BJ)": 74.8, "PBE0-D3(BJ)": 65.3, "r²SCAN-D4": 56.4}, {"member": "HfCl4 + HCOOH → Hf(HCOO)Cl3 + HCl", "ωB97M-V": 2.6, "PW6B95-D3(BJ)": 7.7, "PBE0-D3(BJ)": 9.0, "r²SCAN-D4": 3.4}, {"member": "InCl3 + HCOOH → In(HCOO)Cl2 + HCl", "note": "Its own record has doubts.", "ωB97M-V": -9.1, "PW6B95-D3(BJ)": -2.3, "PBE0-D3(BJ)": -4.7, "r²SCAN-D4": -16.1}, {"member": "IrCl3 + HCOOH → Ir(HCOO)Cl2 + HCl (IrCl3 as a triplet) (Ir(HCOO)Cl2 as a triplet)", "note": "Its own record has doubts.", "ωB97M-V": -19.3, "PW6B95-D3(BJ)": -4.5, "PBE0-D3(BJ)": -7.4, "r²SCAN-D4": -14.6}, {"member": "Mo((CH3)3CN)2Cl2 + HCOOH → Mo((CH3)3CN)2(HCOO)Cl + HCl", "note": "Its own record has doubts.", "ωB97M-V": 20.7, "PW6B95-D3(BJ)": 23.1, "PBE0-D3(BJ)": 20.6, "r²SCAN-D4": 13.7}, {"member": "MoCl4 + HCOOH → Mo(HCOO)Cl3 + HCl (MoCl4 as a triplet) (Mo(HCOO)Cl3 as a triplet)", "ωB97M-V": 14.5, "PW6B95-D3(BJ)": 22.8, "PBE0-D3(BJ)": 24.3, "r²SCAN-D4": 17.7}, {"member": "MoCp2Cl2 + HCOOH → Mo(HCOO)Cp2Cl + HCl (Cp is cyclopentadienyl, C5H5)", "note": "Its own record has doubts.", "ωB97M-V": 77.3, "PW6B95-D3(BJ)": 79.9, "PBE0-D3(BJ)": 73.0, "r²SCAN-D4": 67.6}, {"member": "MoO2Cl2 + HCOOH → MoO2(HCOO)Cl + HCl", "ωB97M-V": 22.8, "PW6B95-D3(BJ)": 27.7, "PBE0-D3(BJ)": 22.3, "r²SCAN-D4": 16.2}, {"member": "MoOCl3 + HCOOH → MoO(HCOO)Cl2 + HCl", "note": "Its own record has doubts.", "ωB97M-V": -13.0, "PW6B95-D3(BJ)": -5.0, "PBE0-D3(BJ)": -8.3, "r²SCAN-D4": -15.7}, {"member": "MoOCl4 + HCOOH → MoO(HCOO)Cl3 + HCl", "note": "Its own record has doubts.", "ωB97M-V": -10.6, "PW6B95-D3(BJ)": -3.9, "PBE0-D3(BJ)": -2.8, "r²SCAN-D4": -8.6}, {"member": "Nb(CH3)3Cl2 + HCOOH → Nb(HCOO)(CH3)3Cl + HCl", "ωB97M-V": 1.4, "PW6B95-D3(BJ)": 7.1, "PBE0-D3(BJ)": 2.6, "r²SCAN-D4": -6.1}, {"member": "Ni(tmeda)Cl2 + HCOOH → Ni(tmeda)(HCOO)Cl + HCl (tmeda is tetramethylethylenediamine, C6H16N2) (Ni(tmeda)Cl2 as a triplet) (Ni(tmeda)(HCOO)Cl as a triplet)", "ωB97M-V": 4.3, "PW6B95-D3(BJ)": 4.5, "PBE0-D3(BJ)": 8.3, "r²SCAN-D4": -0.8}, {"member": "NiCl2 + HCOOH → Ni(HCOO)Cl + HCl (NiCl2 as a triplet) (Ni(HCOO)Cl as a triplet)", "note": "Its own record has doubts.", "ωB97M-V": -23.6, "PW6B95-D3(BJ)": -20.7, "PBE0-D3(BJ)": -26.7, "r²SCAN-D4": -34.1}, {"member": "PtCl2(CO)2 + HCOOH → Pt(HCOO)Cl(CO)2 + HCl", "ωB97M-V": 35.0, "PW6B95-D3(BJ)": 42.7, "PBE0-D3(BJ)": 34.1, "r²SCAN-D4": 25.1}, {"member": "RhCl(CO)2 + HCOOH → Rh(HCOO)(CO)2 + HCl", "note": "Its own record has doubts.", "ωB97M-V": -35.2, "PW6B95-D3(BJ)": -29.3, "PBE0-D3(BJ)": -32.4, "r²SCAN-D4": -41.9}, {"member": "RhCl(PF3)2 + HCOOH → Rh(HCOO)(PF3)2 + HCl", "note": "Its own record has doubts.", "ωB97M-V": -35.0, "PW6B95-D3(BJ)": -29.7, "PBE0-D3(BJ)": -32.6, "r²SCAN-D4": -44.2}, {"member": "RhCl3 + HCOOH → Rh(HCOO)Cl2 + HCl (Rh(HCOO)Cl2 as a triplet)", "note": "Its own record has doubts.", "ωB97M-V": -24.7, "PW6B95-D3(BJ)": -15.7, "PBE0-D3(BJ)": -20.5, "r²SCAN-D4": -31.7}, {"member": "RuCl2(CO)3 + HCOOH → Ru(HCOO)Cl(CO)3 + HCl", "note": "Its own record has doubts.", "ωB97M-V": -42.6, "PW6B95-D3(BJ)": -30.1, "PBE0-D3(BJ)": -31.4, "r²SCAN-D4": -41.6}, {"member": "RuCl4 + HCOOH → Ru(HCOO)Cl3 + HCl (Ru(HCOO)Cl3 as a triplet)", "note": "Its own record has doubts.", "ωB97M-V": 20.6, "PW6B95-D3(BJ)": 23.8, "PBE0-D3(BJ)": 12.9, "r²SCAN-D4": -0.3}, {"member": "ScCl3 + HCOOH → Sc(HCOO)Cl2 + HCl", "note": "Its own record has doubts.", "ωB97M-V": -69.7, "PW6B95-D3(BJ)": -64.8, "PBE0-D3(BJ)": -70.1, "r²SCAN-D4": -78.4}, {"member": "ScCp2Cl + HCOOH → Sc(HCOO)Cp2 + HCl (Cp is cyclopentadienyl, C5H5)", "note": "Its own record has doubts.", "ωB97M-V": -29.0, "PW6B95-D3(BJ)": -29.3, "PBE0-D3(BJ)": -26.3, "r²SCAN-D4": -36.2}, {"member": "SiCl(CH3)3 + HCOOH → Si(CH3)3(OCHO) + HCl", "ωB97M-V": 93.3, "PW6B95-D3(BJ)": 95.8, "PBE0-D3(BJ)": 92.3, "r²SCAN-D4": 87.8}, {"member": "SiCl4 + HCOOH → SiCl3OCHO + HCl", "ωB97M-V": 74.0, "PW6B95-D3(BJ)": 75.4, "PBE0-D3(BJ)": 67.8, "r²SCAN-D4": 62.9}, {"member": "SiH2Cl2 + HCOOH → SiH2ClOCHO + HCl", "ωB97M-V": 60.5, "PW6B95-D3(BJ)": 60.5, "PBE0-D3(BJ)": 55.7, "r²SCAN-D4": 53.7}, {"member": "SiHCl3 + HCOOH → SiHCl2OCHO + HCl", "ωB97M-V": 61.3, "PW6B95-D3(BJ)": 62.8, "PBE0-D3(BJ)": 58.0, "r²SCAN-D4": 55.8}, {"member": "SnCl2 + HCOOH → Sn(HCOO)Cl + HCl", "ωB97M-V": -0.4, "PW6B95-D3(BJ)": 3.6, "PBE0-D3(BJ)": 0.6, "r²SCAN-D4": -6.3}, {"member": "SnCl4 + HCOOH → Sn(HCOO)Cl3 + HCl", "ωB97M-V": 42.9, "PW6B95-D3(BJ)": 46.7, "PBE0-D3(BJ)": 42.8, "r²SCAN-D4": 34.4}, {"member": "Ta(CH3)3Cl2 + HCOOH → Ta(HCOO)(CH3)3Cl + HCl", "ωB97M-V": -4.3, "PW6B95-D3(BJ)": 2.1, "PBE0-D3(BJ)": -2.0, "r²SCAN-D4": -10.5}, {"member": "TaCl5 + HCOOH → Ta(HCOO)Cl4 + HCl", "ωB97M-V": -6.7, "PW6B95-D3(BJ)": -0.1, "PBE0-D3(BJ)": 4.0, "r²SCAN-D4": -1.3}, {"member": "Ti(N(CH3)2)2Cl2 + HCOOH → Ti(N(CH3)2)2(HCOO)Cl + HCl", "note": "Its own record has doubts.", "ωB97M-V": 2.6, "PW6B95-D3(BJ)": 2.9, "PBE0-D3(BJ)": -1.4, "r²SCAN-D4": -7.2}, {"member": "TiCpCl3 + HCOOH → Ti(HCOO)CpCl2 + HCl (Cp is cyclopentadienyl, C5H5)", "ωB97M-V": 24.9, "PW6B95-D3(BJ)": 23.1, "PBE0-D3(BJ)": 22.1, "r²SCAN-D4": 15.1}, {"member": "VCl4 + HCOOH → V(HCOO)Cl3 + HCl", "ωB97M-V": 18.7, "PW6B95-D3(BJ)": 19.1, "PBE0-D3(BJ)": 14.1, "r²SCAN-D4": 8.6}, {"member": "VOCl3 + HCOOH → VO(HCOO)Cl2 + HCl", "ωB97M-V": 27.1, "PW6B95-D3(BJ)": 28.7, "PBE0-D3(BJ)": 23.7, "r²SCAN-D4": 15.8}, {"member": "WCl5 + HCOOH → W(HCOO)Cl4 + HCl", "note": "Its own record has doubts.", "ωB97M-V": -1.3, "PW6B95-D3(BJ)": 7.2, "PBE0-D3(BJ)": 9.7, "r²SCAN-D4": 3.3}, {"member": "WCl6 + HCOOH → W(HCOO)Cl5 + HCl", "note": "Its own record has doubts.", "ωB97M-V": 79.9, "PW6B95-D3(BJ)": 89.5, "PBE0-D3(BJ)": 90.6, "r²SCAN-D4": 87.5}, {"member": "WO2Cl2 + HCOOH → WO2(HCOO)Cl + HCl", "note": "Its own record has doubts.", "ωB97M-V": 25.6, "PW6B95-D3(BJ)": 29.9, "PBE0-D3(BJ)": 31.0, "r²SCAN-D4": 25.7}, {"member": "WOCl4 + HCOOH → WO(HCOO)Cl3 + HCl", "note": "Its own record has doubts.", "ωB97M-V": -12.8, "PW6B95-D3(BJ)": -6.5, "PBE0-D3(BJ)": -4.2, "r²SCAN-D4": -9.6}, {"member": "YCl3 + HCOOH → Y(HCOO)Cl2 + HCl", "note": "Its own record has doubts.", "ωB97M-V": -77.1, "PW6B95-D3(BJ)": -73.1, "PBE0-D3(BJ)": -79.0, "r²SCAN-D4": -87.9}, {"member": "ZnCl2 + HCOOH → Zn(HCOO)Cl + HCl", "ωB97M-V": 7.7, "PW6B95-D3(BJ)": 9.6, "PBE0-D3(BJ)": 7.4, "r²SCAN-D4": -2.1}], "agreement": {"margin": 4.0, "all methods": {"on_each_member's_sign": {"agree": 32, "disagree": 1, "too_close_to_tell": 11}, "on_each_pair's_order": {"agree": 828, "disagree": 11, "too_close_to_tell": 107}}, "PW6B95-D3(BJ) against ωB97M-V": {"on_each_member's_sign": {"agree": 35, "disagree": 0, "too_close_to_tell": 9}, "on_each_pair's_order": {"agree": 859, "disagree": 0, "too_close_to_tell": 87}, "mean_difference": 4.4, "mean_absolute_difference_as_percent_of_the_mean_size": 14.7, "mean_absolute_difference_in_changes_between_members_as_percent_of_their_mean_size": 8.7}, "PBE0-D3(BJ) against ωB97M-V": {"on_each_member's_sign": {"agree": 36, "disagree": 0, "too_close_to_tell": 8}, "on_each_pair's_order": {"agree": 849, "disagree": 4, "too_close_to_tell": 93}, "mean_difference": 1.43, "mean_absolute_difference_as_percent_of_the_mean_size": 14.8, "mean_absolute_difference_in_changes_between_members_as_percent_of_their_mean_size": 14.1}, "r²SCAN-D4 against ωB97M-V": {"on_each_member's_sign": {"agree": 35, "disagree": 0, "too_close_to_tell": 9}, "on_each_pair's_order": {"agree": 842, "disagree": 9, "too_close_to_tell": 95}, "mean_difference": -5.77, "mean_absolute_difference_as_percent_of_the_mean_size": 23.8, "mean_absolute_difference_in_changes_between_members_as_percent_of_their_mean_size": 15.3}}}]}